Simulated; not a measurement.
{"reaction": "YCl3 + SiH(CH3)3 → YHCl2 + SiCl(CH3)3", "what": "Exchange of ligands in the gas: Cl on Y changes places with H on the Si of SiH(CH3)3.", "about": "One reaction of two uncharged molecules in the gas. The first is a precursor for atomic layer or chemical vapour deposition, a fragment of one or the product of its earlier exchanges, and the other a co-reactant, etchant, by-product or radical that it may meet. Such reactions run where doses overlap, and are only analogues of those on a surface. The reaction was listed by rule, so the same pair may react faster in another way, and its molecules may never have been made. Each is taken as a monomer, though some, such as BH3 and many of Al's, dimerise. Formulas show which atoms are joined, and no multiple bonds.", "method": {"program": "PySCF 2.15.1, in Gaussian basis sets with density fitting. Elements beyond Kr have scalar-relativistic core potentials, and lighter ones no relativity.", "search": "The learned potential OrbMol-v2 searched each molecule's shapes, conformers and spins. It sought the path from random guesses with the bonds half made, and by drawing the free molecules together, and followed each saddle down on both sides. Isomers of one complex are taken to interconvert freely.", "structures": "The lowest few forms of each molecule and the lowest path's saddles were relaxed in ωB97X-D3(BJ), in def2-TZVP with def2-SVP on C and H. So were that path's intermediates, and the reactants' complex and the deepest one where the potential binds them by over 34 kJ/mol, in one whole spin. That functional also gave the harmonic vibrations (by finite differences), the dipoles, the Mayer bond orders and the Hirshfeld charges, whose free atoms are spherical, spin-restricted Hartree–Fock ones.", "energies": "Single points on those structures in def2-TZVPD, with no counterpoise correction. ωB97M-V is the main method, and each molecule has the spin that is lowest in it. Open shells are unrestricted, and so is a singlet saddle, pair's complex or molecule with a partly filled d shell, where ωB97X-D3(BJ) finds that lower. Those states were tested for stability only in that functional, from which the others start. The d⁰ molecules of Cr, Ru and Os were tested too, unless a doubt says otherwise, but are taken as open shells only where all four functionals prefer that by 8 kJ/mol or more, since exact exchange favours it. Other singlet molecules are restricted and untested. r²SCAN has no exact exchange, and usually puts barriers too low. Spin–orbit coupling is left out, but for the levels of free O, OH and halogen atoms, which are from separate first-order PBE0 runs in our DFT code.", "CCSD(T)": "On restricted Hartree–Fock orbitals with a frozen core, in def2-TZVPP, plus MP2's change on going to def2-QZVPP. It isn't extrapolated to a complete basis. Transition metals' outer s and p shells, and the d shells of Ga to Br and In to I, are correlated in these valence bases with no counterpoise correction, which overbinds their saddles and complexes (by up to 26 kJ/mol, or 39%, in a few tests in MP2).", "thermal_terms": "Ideal gases at 1 bar, of rigid rotors with unscaled harmonic vibrations, each in one conformer. The entropy of modes under about 100 cm⁻¹ is damped by Grimme's formula. All the methods share these terms.", "rates": "Transition-state theory from the free reactants over each saddle, with Eckart's tunnelling. That is in series with their meeting, as hard spheres 5 Å across, and with the products' parting, by detailed balance with such a meeting (or for a single product, with its falling apart at kT/h). They're forward rates, in the limit of high pressure, with any complex in a steady state. An error of 10 kJ/mol changes one eightfold at 300 °C. The shared entropies' error can be tenfold too, and isn't in the spread."}, "known_errors": ["Against measurements on small molecules, ωB97M-V missed three of our five marks. Its reaction enthalpies are off by 7 kJ/mol on average (8%) in 27 cases with no transition metal, which passed, and by 20 (24%) in 14 with one, which missed. Its 16 rates of abstraction are off threefold on average, which passed. Its 12 other rates are off twentyfold, and their changes between like cases by 106%, which missed. The worst are its only two of transition metals: Ti(NMe2)4 with NH3 is ten million times too slow, for no known reason, and Fe(CO)4 with H2, which changes spin, 20,000 times too fast. Its 20 activation energies are off by 7 kJ/mol (42%), which missed. In that order CCSD(T), which lacks that Ti case, is off by 6%, 16%, elevenfold, eightfold and 21%. Four more cases have no calculated rate. Nearly all the rates are of silanes and germanes, and none is of Mo, W, Ru, Rh or Ir, nor of an exchange between centres, a silylation, an addition to an oxo or a transfer of O.", "In 47 random cases with a rate, most of them small, a separate search from other random starts gave one over ten times higher in 1 (2%), by 300,000 times, and over ten times lower in 2.", "DFT refines only the potential's lowest saddle for a stage, unless that fails. "], "molecules": {"YCl3": {"spin": "singlet", "reacting_bonds": ["Y–Cl 2.43 Å, order 1.02"], "charges_e": ["Y +0.87"], "dipole_D": 0.06, "symmetry_number": 6}, "SiH(CH3)3": {"spin": "singlet", "reacting_bonds": ["Si–H 1.49 Å, order 0.94"], "charges_e": ["Si +0.36"], "dipole_D": 0.64, "symmetry_number": 3}, "YHCl2": {"spin": "singlet", "reacting_bonds": ["Y–H 1.97 Å, order 0.95"], "charges_e": ["Y +0.86"], "dipole_D": 0.45, "symmetry_number": 2}, "SiCl(CH3)3": {"spin": "singlet", "reacting_bonds": ["Si–Cl 2.08 Å, order 1.09"], "charges_e": ["Si +0.39"], "dipole_D": 2.32, "symmetry_number": 3}}, "reaction_enthalpy_at_298_K_kJ_mol": {"ωB97M-V": 112.2, "PW6B95-D3(BJ)": 119.7, "PBE0-D3(BJ)": 117.3, "r²SCAN-D4": 121.0, "CCSD(T)": 121.6, "range": "9.4 kJ/mol, 8% of their mean size", "signs": "agree"}, "of_which_zero_point_kJ_mol": -7.6, "reaction_entropy_at_298_K_J_mol_K": 11.9, "ωB97M-V_reaction_free_energy_at_1_bar_kJ_mol": {"100 °C": 107.4, "200 °C": 105.4, "300 °C": 103.3, "400 °C": 101.1}, "paths": [{"whole_spin": "singlet", "tries": 64, "path": "The lowest found. A lower one may exist.", "stages": [{"no_barrier": "On the potential the free products can fall together into the reactants' complex with no barrier. ωB97X-D3(BJ) single points at 22 places on that approach, from +2 to -220 kJ/mol over those molecules in their lowest spins, show none over 4 kJ/mol, though one between two of them wouldn't show, and that functional and basis tend to bind more than ωB97M-V does."}], "lowest_complexes_found": [{"what": "the reactants' complex", "enthalpy_over_the_free_reactants_at_298_K_kJ_mol": {"ωB97M-V": -64.2, "PW6B95-D3(BJ)": -67.5, "PBE0-D3(BJ)": -67.4, "r²SCAN-D4": -65.9, "range": "3.3 kJ/mol, 5% of their mean size", "signs": "agree"}, "entropy_at_298_K_J_mol_K": -147.1, "parting": ["Y–Cl 2.46 Å, order 0.98", "Si–H 1.51 Å, order 0.79"], "forming": ["Y–H 2.33 Å, order 0.16", "Si–Cl 3.82 Å, order 0.00"], "other_bonds_between_the_two": ["Y–Si 3.13 Å, order 0.14", "Y–C 2.74 Å, order 0.20"], "charge_on_the_first_reactants_atoms_e": -0.32}]}], "rates": {"no_saddle": "The methods enter only by the reaction's free energy, so their agreement says nothing of the rate's error.", "°C": [100, 200, 300, 400], "log10_rate_constant_cm3_per_molecule_and_s": {"ωB97M-V": [-24.6, -21.1, -18.9, -17.3], "PW6B95-D3(BJ)": [-25.6, -22.0, -19.6, -17.9], "PBE0-D3(BJ)": [-25.3, -21.7, -19.4, -17.7], "r²SCAN-D4": [-25.8, -22.1, -19.7, -18.0], "CCSD(T)": [-25.9, -22.2, -19.7, -18.0], "range": [1.3, 1.1, 0.8, 0.7]}, "ωB97M-V_log10_chance_per_collision": [-15.1, -11.7, -9.5, -7.9], "ωB97M-V_limited_at_300_°C_by": "the products' parting, so this is only a ceiling, and the need to line up can make the real rate far lower"}, "run_times": ["search over shapes, conformers and spins, with the learned potential OrbMol-v2, 4 runs (4 to 14 atoms): 12 to 29 s each on 4 vCPUs (AMD EPYC, Intel Xeon).", "ωB97X-D3(BJ) relaxations and vibrations, and single points in four functionals, in PySCF, 2 runs (4 to 14 atoms): 78 to 279 s each on 8 vCPUs (AMD EPYC, Intel Xeon).", "ωB97X-D3(BJ) relaxations and vibrations, and single points in four functionals, in PySCF, 2 runs (4 to 14 atoms): 66 to 213 s each on 4 vCPUs (AMD EPYC).", "search for a reaction's path, with the learned potential OrbMol-v2 (18 atoms): 357 s on 16 vCPUs (AMD EPYC).", "ωB97X-D3(BJ) single points along a path, in PySCF (18 atoms): 351 s on 8 vCPUs (AMD EPYC).", "ωB97X-D3(BJ) relaxation of a complex, its vibrations, and single points in four functionals, in PySCF (18 atoms): 1,992 s on 8 vCPUs (AMD EPYC).", "CCSD(T) in a triple-zeta basis, and MP2 in that and a quadruple-zeta one, in PySCF, 2 runs (4 to 14 atoms): 117 to 525 s each on 8 vCPUs (AMD EPYC, Intel Xeon).", "CCSD(T) in a triple-zeta basis, and MP2 in that and a quadruple-zeta one, in PySCF (4 atoms): 62 s on 4 vCPUs (AMD EPYC).", "CCSD(T) in a triple-zeta basis, and MP2 in that and a quadruple-zeta one, in PySCF (14 atoms): 504 s on 16 vCPUs (AMD EPYC)."]}